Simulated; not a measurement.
{"material": "R-3m MoB₂(10-14) on R3m BaTiO₃(11-20)", "family": "metals on semiconductors and insulators", "design": {"substrate": "BaTiO3 R3m", "film": "MoB2", "fit": 1}, "method": "One abrupt interface between two stoichiometric slabs in vacuum, at 0 K, with the film strained to the substrate. Indices are on the axes of each space group's standard setting. Each crystal was relaxed beforehand in r²SCAN+rVV10 in VASP. The learned potential PET-MAD ranked its faces and endings, and with D3 chose the arrangement, and but for magnetic metals and some other magnets set the film's thinning and inner displacements and each slab's far face, which DFT holds as they are. r²SCAN+rVV10 in our DFT code (PAW, 480 eV, dipole correction) relaxed up to 6 Å on each side of the interface, and the same atoms of each slab alone, for up to three pairs of endings. The values are those of the pair with the highest work of separation less the cost of its two cuts, which is the potential's less what the bare slabs gain in DFT. Band edges are those of the unstrained bulk crystals in HSE06, plus any spin–orbit shift from r²SCAN in VASP, lined up by the atoms' potentials in each slab's middle, and followed to the interface along any field there.", "check_against_measurements": {"summary": "The barriers were compared with published measurements on 249 pairs, whatever face was measured and with a pair's two barriers related by its measured gap, and were 0.45 eV off for electrons and 0.53 for holes (root mean square), with the largest misses on wide gaps. Their differences between two substrates under one metal beat predicting none, though for electrons only narrowly without the gaps of over 5 eV, but those between two metals on one substrate didn't: they were 0.44 eV off against 0.38, though 70% of those measured at 0.2 eV or more had the right sign. The works were compared with those of 62 pairs, mostly from liquid drops on ceramics or glass and then raised by 28% (the median by which the solid metals' calculated surface energies exceed their liquids' measured surface tensions), and were 0.76 J/m² too high on average, most of all on nitrides, SiC and diamond, and their differences were worse than predicting none (1.04 against 0.54 J/m²). The dipole is unchecked. Where two metals' barriers were calculated to differ by 0.65 eV or more, the measured difference was typically a third of that, so a ranking of metals is the calculation's, and may not hold in real contacts. The 25 electron barriers that were calculated at 0.6 eV or less, with 1.5 eV or more for holes, were 0.5 eV too low on average. About a fifth of the library was added after this comparison: most of its magnets, ordered alloys and semimetals, every crystal of over 24 atoms, and those with Pr, Nd or a noble gas. Eleven electron barriers with those metals, seven of them Cr's, were then 0.77 eV off, or 0.43 without Cr on BN, which was 2.2 eV too low. Three more were stopped unfinished.", "properties": {"electron barrier": {"bar": "missed, with an error in a change of substrate of 0.63 eV, against a bar of 0.40 and 1.31 for predicting no change", "least_change_taken_as_resolved": "0.65 eV"}, "hole barrier": {"bar": "missed, with an error in a change of substrate of 0.80 eV, against a bar of 0.40 and 1.71 for predicting no change", "least_change_taken_as_resolved": "0.8 eV"}}, "failed": {"a barrier's change between two metals on one substrate": "an error of 0.44 eV, against a bar of 0.40 and 0.38 for predicting no change", "work of separation": "an error in a change of 1.04 J/m², against a bar of 0.45 and 0.54 for predicting no change"}}, "known_limit": "Against measurements of liquid metals on crystals with a gap, this method's works of separation did worse than predicting no change. They are those of ideal, clean faces, and can be many times the measured ones, above all on diamond, SiC and nitrides.", "warnings": ["Nothing tests how far the two crystals would react in time, or whether this interface could be grown. Other faces, endings or oxygen contents can give very different values."], "caution": "Some of these results are doubtful; see the notes after them.", "substrate": {"formula": "BaTiO3", "space_group": "R3m", "lattice_lengths_A": [5.654, 5.654, 6.944], "face": "(11-20)", "cells_in_the_ending": 1, "outer_planes_before_relaxing": "O, BaTiO at 1.4 Å, O₂ at 2.8 Å (the cut goes through a plane of O₂, and leaves it partly filled, with O)", "on_the_relaxed_bare_face": "each element's outermost atom lies at a depth of 0.0 Å for O, 1.0 Å for Ba and 1.2 Å for Ti", "hse06_gap_eV": 3.67, "r2scan_rvv10_gap_without_spin_orbit_coupling_eV": 2.6, "spin_orbit_coupling_included": true, "bare_ionisation_energy_eV": 7.02, "bare_electron_affinity_eV": 3.35}, "film": {"formula": "MoB2", "space_group": "R-3m", "lattice_lengths_A": [3.009, 3.009, 20.905], "face": "(10-14)", "cells_in_the_ending": 1, "outer_planes_before_relaxing": "MoB₂, MoB₂ at 1.0 Å, MoB₂ at 2.4 Å", "on_the_relaxed_bare_face": "each element's outermost atom lies at a depth of 0.0 Å for B and 0.1 Å for Mo", "note": "The lattice lengths are the unstrained crystal's, and the bare levels the strained film's.", "bare_work_function_eV": 4.9}, "fit": "4 cells of MoB₂(10-14) on 4 of BaTiO₃(11-20), with [3-2-1-1] along [1-10-1], in 90.7 Å² and 260 atoms; the film is strained by +1.0% and −4.2% in the plane and +0.8% along its normal", "values": {"electron_barrier_eV": 0.22, "hole_barrier_eV": 3.44, "work_of_separation_J_per_m2": 1.3, "shortest_distance_across_A": 1.44, "interface_dipole_eV": 1.33}, "standard_errors": {"electron_barrier_eV": 0.2, "hole_barrier_eV": 0.2, "interface_dipole_eV": 0.2}, "definitions": {"electron_barrier_eV": "The substrate's conduction edge less the Fermi level.", "hole_barrier_eV": "The Fermi level less the substrate's valence edge.", "work_of_separation_J_per_m2": "The energy to part the interface into two relaxed slabs, with the film still strained.", "shortest_distance_across_A": "The shortest distance between an atom of the substrate and one of the film.", "interface_dipole_eV": "How far joining raises the film's levels against the substrate's, from where a common vacuum level puts them.", "standard_errors": "Rough allowances for tied endings, a field in a slab, charge in r²SCAN's bands or a semimetal's gap on the k-mesh. They aren't statistical, and leave out the method's own error."}, "search": ["the learned potential PET-MAD, with D3's dispersion, relaxed 32 placings, and has a work of separation of 1.38 J/m² for this one", "BaTiO₃ ends, before relaxing and in one cell of its face, in O, BaTiO at 1.4 Å, O₂ at 2.8 Å (the cut goes through a plane of O₂, and leaves it partly filled, with O)", "MoB₂ ends, before relaxing and in one cell of its face, in MoB₂, MoB₂ at 1.0 Å, MoB₂ at 2.4 Å"], "other_endings": [], "bonding": "shortest distance across 1.44 Å (B–O, the film's atom first); contacts within 1.17 times their covalent radii and 0.7 Å of both atoms' shortest: B–O 3.3 per nm² at 1.44–1.46 Å, Mo–O 1.1 per nm² at 2.03 Å, B–Ba 4.4 per nm² at 2.99–3.44 Å, Mo–Ba 3.3 per nm² at 3.42–3.91 Å", "structure": {"cell_A": [[-8.003, 0.0, 0.0], [3.971, -11.329, 0.0], [0.0, 0.0, 44.8]], "symbols": "O Ba Ti O O O Ba Ti O O O Ba Ti O O O Ba Ti O O O Ba Ti O O O Ba Ti O O O Ba Ti O O O Ba Ti O O O Ba Ti O O O Ba Ti O O O Ba Ti O O O Ba Ti O O O Ba Ti O O O Ba Ti O O O Ba Ti O O O Ba Ti O O O Ba Ti O O O Ba Ti O O O Ba Ti O O O Ba Ti O O O Ba Ti O O O Ba Ti O O O Ba Ti O O O Ba Ti O O O Ba Ti O O O Ba Ti O O O Ba Ti O O O Ba Ti O O B Mo B B Mo B B Mo B B Mo B B Mo B B Mo B B Mo B B Mo B B Mo B B Mo B B Mo B B Mo B B Mo B B Mo B B Mo B B Mo B B Mo B B Mo B B Mo B B Mo B B Mo B B Mo B B Mo B B Mo B B Mo B B Mo B B Mo B B Mo B B Mo B B Mo B B Mo B B Mo B B Mo B B Mo B B Mo B B Mo B B Mo B B Mo B B Mo B B Mo B", "substrate_atoms": 140, "positions_from_the_learned_potential_A": [[-2.04, -1.43, 6.76], [-0.02, -0.02, 7.79], [-2.01, -2.63, 8.02], [-0.06, -3.0, 7.94], [-2.05, -1.51, 9.43], [-2.06, -4.42, 9.28], [-0.01, -2.84, 10.79], [-1.96, -5.59, 10.74], [-0.08, -0.05, 10.74], [-2.06, -4.33, 12.16], [-2.05, -1.49, 12.19], [-0.0, -0.0, 13.59], [-1.97, -2.78, 13.59], [-0.08, -2.89, 13.59], [-2.05, -1.49, 14.98], [-2.06, -4.33, 15.02], [-0.01, -2.84, 16.41], [-1.98, -5.61, 16.41], [-0.07, -0.06, 16.41], [-2.06, -4.33, 17.81], [-2.05, -1.49, 17.85], [-0.0, -0.0, 19.24], [-1.97, -2.78, 19.24], [-0.08, -2.89, 19.24], [-2.04, -1.48, 20.69], [-2.05, -4.33, 20.76], [-0.01, -2.88, 22.0], [-1.99, -5.74, 22.04], [-0.09, -0.06, 22.11], [-2.1, -4.45, 23.65], [-2.1, -1.49, 23.58], [-0.02, -0.09, 24.78], [-1.95, -2.92, 24.68], [-0.09, -2.94, 24.77], [-2.08, -2.44, 26.53], [1.94, -7.1, 6.76], [-4.04, -5.69, 7.79], [1.97, -8.3, 8.02], [-4.07, -8.66, 7.94], [1.94, -7.17, 9.43], [1.93, -10.08, 9.28], [-4.03, -8.51, 10.79], [2.03, -11.25, 10.74], [-4.09, -5.72, 10.74], [1.93, -9.99, 12.16], [1.94, -7.16, 12.19], [-4.02, -5.67, 13.59], [2.02, -8.44, 13.59], [-4.09, -8.56, 13.59], [1.94, -7.16, 14.98], [1.93, -9.99, 15.02], [-4.03, -8.5, 16.41], [2.01, -11.27, 16.41], [-4.08, -5.73, 16.41], [1.93, -9.99, 17.81], [1.94, -7.16, 17.85], [-4.02, -5.67, 19.24], [2.02, -8.44, 19.24], [-4.09, -8.56, 19.24], [1.94, -7.16, 20.71], [1.93, -9.99, 20.74], [-4.05, -8.54, 22.05], [1.98, -11.32, 22.03], [-4.1, -5.74, 22.14], [1.91, -10.03, 23.62], [1.97, -7.15, 23.65], [-4.19, -5.67, 25.13], [1.9, -8.53, 24.84], [-3.99, -8.76, 24.83], [2.34, -7.68, 26.58], [-6.04, -1.43, 6.76], [-4.02, -0.02, 7.79], [-6.01, -2.63, 8.02], [-4.06, -3.0, 7.94], [-6.05, -1.51, 9.43], [-6.06, -4.42, 9.28], [-4.01, -2.84, 10.79], [-5.96, -5.59, 10.74], [-4.08, -0.05, 10.74], [-6.06, -4.33, 12.16], [-6.05, -1.49, 12.19], [-4.0, -0.0, 13.59], [-5.97, -2.78, 13.59], [-4.08, -2.89, 13.59], [-6.05, -1.49, 14.98], [-6.06, -4.33, 15.02], [-4.01, -2.84, 16.41], [-5.98, -5.61, 16.41], [-4.07, -0.06, 16.41], [-6.06, -4.33, 17.81], [-6.05, -1.49, 17.85], [-4.0, -0.0, 19.24], [-5.97, -2.78, 19.24], [-4.08, -2.89, 19.24], [-6.04, -1.49, 20.65], [-6.05, -4.33, 20.75], [-4.01, -2.88, 22.03], [-5.98, -5.64, 22.07], [-4.04, -0.08, 22.07], [-6.09, -4.36, 23.58], [-6.04, -1.54, 23.39], [-3.96, -0.05, 25.33], [-5.98, -2.73, 24.72], [-4.15, -2.95, 24.87], [-6.09, -1.37, 26.08], [-2.06, -7.1, 6.76], [-0.03, -5.69, 7.79], [-2.03, -8.3, 8.02], [-0.07, -8.66, 7.94], [-2.06, -7.17, 9.43], [-2.07, -10.08, 9.28], [-0.03, -8.51, 10.79], [-1.97, -11.25, 10.74], [-0.09, -5.72, 10.74], [-2.07, -9.99, 12.16], [-2.06, -7.16, 12.19], [-0.02, -5.67, 13.59], [-1.99, -8.44, 13.59], [-0.09, -8.56, 13.59], [-2.06, -7.16, 14.98], [-2.07, -9.99, 15.02], [-0.03, -8.5, 16.41], [-1.99, -11.27, 16.41], [-0.08, -5.73, 16.41], [-2.07, -9.99, 17.81], [-2.06, -7.16, 17.85], [-0.02, -5.67, 19.24], [-1.99, -8.44, 19.24], [-0.09, -8.56, 19.24], [-2.06, -7.12, 20.65], [-2.06, -9.96, 20.75], [-0.02, -8.55, 22.08], [-1.93, -11.29, 22.08], [-0.09, -5.74, 22.15], [-1.95, -10.14, 23.6], [-2.03, -7.3, 23.35], [-0.04, -5.76, 24.99], [-2.16, -8.46, 24.82], [0.05, -8.59, 24.99], [-2.21, -6.97, 25.84], [-1.32, -10.94, 37.85], [-0.35, -3.23, 37.94], [-1.42, -1.18, 38.04], [-2.36, -2.42, 37.44], [-4.37, -3.23, 37.03], [-5.44, -1.17, 37.16], [-6.7, -0.65, 35.78], [-0.8, -1.43, 35.74], [-2.93, -2.19, 35.67], [-3.75, -3.48, 34.86], [-4.89, -1.4, 34.76], [-7.01, -2.17, 34.7], [-0.23, -1.66, 33.44], [-2.36, -2.42, 33.38], [-3.5, -0.35, 33.31], [-4.31, -1.63, 32.51], [-6.45, -2.4, 32.44], [-0.57, -3.16, 32.38], [-1.79, -2.65, 31.12], [-2.92, -0.58, 31.05], [-5.07, -1.32, 30.98], [-5.89, -2.62, 30.17], [0.0, -3.39, 30.1], [-2.11, -4.17, 30.05], [-2.35, -0.8, 28.75], [-4.44, -1.58, 28.83], [-1.49, -10.95, 28.29], [-6.28, -0.94, 27.46], [-1.48, -4.36, 27.91], [-2.64, -2.32, 27.85], [-6.3, -2.44, 37.85], [-1.36, -6.06, 37.94], [-2.43, -4.01, 38.04], [-3.36, -5.25, 37.44], [-5.38, -6.06, 37.03], [-6.45, -4.0, 37.16], [0.3, -3.48, 35.78], [-1.81, -4.26, 35.74], [-3.93, -5.02, 35.67], [-4.76, -6.31, 34.86], [-5.9, -4.23, 34.76], [-0.02, -5.0, 34.7], [-1.24, -4.5, 33.44], [-3.37, -5.25, 33.38], [-4.51, -3.18, 33.31], [-5.32, -4.47, 32.51], [0.55, -5.23, 32.43], [-1.58, -6.0, 32.38], [-2.81, -5.49, 31.11], [-3.92, -3.41, 31.06], [-6.06, -4.18, 30.96], [1.12, -5.47, 30.14], [-1.01, -6.23, 30.1], [-3.14, -7.01, 30.03], [-3.36, -3.62, 28.76], [-5.43, -4.42, 28.78], [-6.5, -2.37, 28.5], [0.63, -3.63, 27.82], [-2.47, -7.24, 27.84], [-3.54, -5.16, 28.02], [0.69, -5.28, 37.85], [-2.37, -8.89, 37.94], [-3.43, -6.84, 38.04], [-4.37, -8.09, 37.44], [1.62, -8.9, 37.03], [0.55, -6.84, 37.16], [-0.71, -6.31, 35.78], [-2.82, -7.1, 35.74], [-4.94, -7.85, 35.67], [2.24, -9.15, 34.86], [1.1, -7.07, 34.76], [-1.02, -7.83, 34.7], [-2.25, -7.33, 33.44], [-4.38, -8.09, 33.38], [-5.51, -6.01, 33.31], [1.67, -7.3, 32.51], [-0.46, -8.07, 32.43], [-2.59, -8.83, 32.37], [-3.81, -8.32, 31.11], [-4.94, -6.26, 31.04], [0.92, -7.01, 30.95], [0.11, -8.29, 30.13], [-2.02, -9.06, 30.06], [-4.14, -9.83, 30.01], [-4.34, -6.51, 28.73], [1.55, -7.25, 28.72], [0.52, -5.21, 28.42], [-0.45, -6.43, 27.92], [-3.52, -10.09, 27.88], [-4.69, -8.01, 27.64], [-0.31, -8.11, 37.85], [-7.35, -0.4, 37.94], [-4.44, -9.68, 38.04], [2.62, -10.92, 37.44], [-3.36, -0.4, 37.03], [-0.46, -9.67, 37.16], [-1.72, -9.14, 35.78], [-3.82, -9.93, 35.74], [2.05, -10.69, 35.67], [-2.74, -0.65, 34.86], [0.09, -9.9, 34.76], [-2.03, -10.66, 34.7], [-3.26, -10.16, 33.44], [2.62, -10.92, 33.38], [1.48, -8.84, 33.31], [0.67, -10.13, 32.5], [-1.47, -10.89, 32.43], [-7.57, -0.33, 32.35], [3.18, -11.14, 31.11], [2.06, -9.07, 31.04], [-0.09, -9.83, 30.95], [-0.93, -11.11, 30.13], [-7.0, -0.54, 30.11], [-1.1, -1.32, 30.04], [2.64, -9.32, 28.72], [0.54, -10.1, 28.78], [-0.51, -8.07, 28.41], [-1.41, -9.34, 27.74], [-0.49, -1.6, 27.91], [2.39, -10.84, 27.84]], "relaxed_positions_A": [[-2.04, -1.43, 6.76], [-0.02, -0.02, 7.79], [-2.01, -2.63, 8.02], [-0.06, -3.0, 7.94], [-2.05, -1.51, 9.43], [-2.06, -4.42, 9.28], [-0.01, -2.84, 10.79], [-1.96, -5.59, 10.74], [-0.08, -0.05, 10.74], [-2.06, -4.33, 12.16], [-2.05, -1.49, 12.19], [-0.0, -0.0, 13.59], [-1.97, -2.78, 13.59], [-0.08, -2.89, 13.59], [-2.05, -1.49, 14.98], [-2.06, -4.33, 15.02], [-0.01, -2.84, 16.41], [-1.98, -5.61, 16.41], [-0.07, -0.06, 16.41], [-2.06, -4.33, 17.81], [-2.05, -1.49, 17.85], [-0.0, -0.0, 19.24], [-1.97, -2.78, 19.24], [-0.08, -2.89, 19.24], [-2.04, -1.47, 20.67], [-2.05, -4.32, 20.74], [-0.01, -2.89, 22.0], [-1.98, -5.73, 22.04], [-0.09, -0.06, 22.09], [-2.09, -4.46, 23.63], [-2.08, -1.49, 23.57], [-0.01, -0.1, 24.77], [-1.96, -2.93, 24.69], [-0.08, -2.95, 24.77], [-2.08, -2.4, 26.53], [1.94, -7.1, 6.76], [-4.04, -5.69, 7.79], [1.97, -8.3, 8.02], [-4.07, -8.66, 7.94], [1.94, -7.17, 9.43], [1.93, -10.08, 9.28], [-4.03, -8.51, 10.79], [2.03, -11.25, 10.74], [-4.09, -5.72, 10.74], [1.93, -9.99, 12.16], [1.94, -7.16, 12.19], [-4.02, -5.67, 13.59], [2.02, -8.44, 13.59], [-4.09, -8.56, 13.59], [1.94, -7.16, 14.98], [1.93, -9.99, 15.02], [-4.03, -8.5, 16.41], [2.01, -11.27, 16.41], [-4.08, -5.73, 16.41], [1.93, -9.99, 17.81], [1.94, -7.16, 17.85], [-4.02, -5.67, 19.24], [2.02, -8.44, 19.24], [-4.09, -8.56, 19.24], [1.94, -7.15, 20.69], [1.93, -9.98, 20.72], [-4.06, -8.54, 22.04], [1.99, -11.33, 22.03], [-4.1, -5.75, 22.12], [1.91, -10.03, 23.62], [1.96, -7.17, 23.65], [-4.17, -5.7, 25.03], [1.9, -8.54, 24.85], [-3.99, -8.77, 24.8], [2.33, -7.66, 26.61], [-6.04, -1.43, 6.76], [-4.02, -0.02, 7.79], [-6.01, -2.63, 8.02], [-4.06, -3.0, 7.94], [-6.05, -1.51, 9.43], [-6.06, -4.42, 9.28], [-4.01, -2.84, 10.79], [-5.96, -5.59, 10.74], [-4.08, -0.05, 10.74], [-6.06, -4.33, 12.16], [-6.05, -1.49, 12.19], [-4.0, -0.0, 13.59], [-5.97, -2.78, 13.59], [-4.08, -2.89, 13.59], [-6.05, -1.49, 14.98], [-6.06, -4.33, 15.02], [-4.01, -2.84, 16.41], [-5.98, -5.61, 16.41], [-4.07, -0.06, 16.41], [-6.06, -4.33, 17.81], [-6.05, -1.49, 17.85], [-4.0, -0.0, 19.24], [-5.97, -2.78, 19.24], [-4.08, -2.89, 19.24], [-6.04, -1.48, 20.63], [-6.05, -4.32, 20.73], [-4.01, -2.89, 22.03], [-5.99, -5.64, 22.07], [-4.03, -0.09, 22.06], [-6.09, -4.38, 23.57], [-6.05, -1.56, 23.37], [-3.95, -0.08, 25.26], [-5.98, -2.75, 24.73], [-4.12, -2.95, 24.83], [-6.08, -1.35, 26.03], [-2.06, -7.1, 6.76], [-0.03, -5.69, 7.79], [-2.03, -8.3, 8.02], [-0.07, -8.66, 7.94], [-2.06, -7.17, 9.43], [-2.07, -10.08, 9.28], [-0.03, -8.51, 10.79], [-1.97, -11.25, 10.74], [-0.09, -5.72, 10.74], [-2.07, -9.99, 12.16], [-2.06, -7.16, 12.19], [-0.02, -5.67, 13.59], [-1.99, -8.44, 13.59], [-0.09, -8.56, 13.59], [-2.06, -7.16, 14.98], [-2.07, -9.99, 15.02], [-0.03, -8.5, 16.41], [-1.99, -11.27, 16.41], [-0.08, -5.73, 16.41], [-2.07, -9.99, 17.81], [-2.06, -7.16, 17.85], [-0.02, -5.67, 19.24], [-1.99, -8.44, 19.24], [-0.09, -8.56, 19.24], [-2.06, -7.11, 20.62], [-2.06, -9.96, 20.74], [-0.01, -8.55, 22.08], [-1.93, -11.31, 22.07], [-0.08, -5.75, 22.12], [-1.95, -10.15, 23.6], [-2.04, -7.31, 23.33], [-0.02, -5.77, 25.04], [-2.14, -8.46, 24.77], [0.04, -8.59, 24.98], [-2.21, -7.0, 25.83], [-1.33, -10.89, 37.89], [-0.36, -3.18, 37.98], [-1.42, -1.13, 38.08], [-2.36, -2.37, 37.48], [-4.37, -3.18, 37.07], [-5.44, -1.13, 37.2], [-6.7, -0.6, 35.82], [-0.8, -1.39, 35.78], [-2.93, -2.14, 35.71], [-3.75, -3.43, 34.9], [-4.89, -1.36, 34.8], [-7.01, -2.12, 34.74], [-0.24, -1.62, 33.48], [-2.37, -2.38, 33.42], [-3.5, -0.3, 33.35], [-4.34, -1.58, 32.56], [-6.46, -2.35, 32.47], [-0.58, -3.11, 32.4], [-1.79, -2.61, 31.14], [-2.93, -0.54, 31.11], [-5.05, -1.29, 30.99], [-5.91, -2.57, 30.19], [0.01, -3.36, 30.14], [-2.13, -4.11, 30.07], [-2.36, -0.75, 28.76], [-4.49, -1.51, 28.86], [-1.52, -10.92, 28.27], [-6.29, -0.93, 27.4], [-1.5, -4.27, 27.94], [-2.65, -2.26, 27.84], [-6.3, -2.4, 37.89], [-1.36, -6.02, 37.98], [-2.43, -3.97, 38.08], [-3.37, -5.21, 37.48], [-5.38, -6.02, 37.07], [-6.45, -3.96, 37.2], [0.29, -3.43, 35.82], [-1.81, -4.22, 35.78], [-3.94, -4.98, 35.71], [-4.76, -6.27, 34.9], [-5.9, -4.19, 34.8], [-0.02, -4.95, 34.74], [-1.24, -4.45, 33.48], [-3.37, -5.21, 33.42], [-4.51, -3.13, 33.35], [-5.34, -4.42, 32.55], [0.53, -5.18, 32.45], [-1.6, -5.94, 32.41], [-2.81, -5.45, 31.14], [-3.92, -3.37, 31.1], [-6.05, -4.13, 30.98], [1.11, -5.42, 30.16], [-1.01, -6.2, 30.13], [-3.15, -6.95, 30.06], [-3.38, -3.57, 28.76], [-5.47, -4.36, 28.81], [-6.52, -2.3, 28.51], [0.64, -3.58, 27.8], [-2.49, -7.19, 27.83], [-3.58, -5.11, 27.98], [0.69, -5.23, 37.89], [-2.37, -8.85, 37.98], [-3.44, -6.8, 38.08], [-4.38, -8.04, 37.48], [1.61, -8.85, 37.07], [0.54, -6.79, 37.2], [-0.71, -6.27, 35.82], [-2.82, -7.05, 35.78], [-4.95, -7.81, 35.71], [2.24, -9.1, 34.9], [1.1, -7.02, 34.8], [-1.03, -7.78, 34.74], [-2.25, -7.28, 33.48], [-4.38, -8.04, 33.42], [-5.52, -5.96, 33.35], [1.65, -7.25, 32.55], [-0.48, -8.01, 32.44], [-2.61, -8.78, 32.39], [-3.81, -8.28, 31.13], [-4.94, -6.22, 31.08], [0.93, -6.96, 30.98], [0.1, -8.24, 30.15], [-2.02, -9.01, 30.11], [-4.14, -9.78, 30.04], [-4.35, -6.47, 28.72], [1.5, -7.19, 28.74], [0.51, -5.15, 28.39], [-0.49, -6.37, 27.93], [-3.55, -10.08, 27.87], [-4.7, -7.97, 27.65], [-0.32, -8.06, 37.89], [-7.35, -0.35, 37.98], [-4.45, -9.63, 38.08], [2.62, -10.87, 37.48], [-3.37, -0.35, 37.07], [-0.46, -9.62, 37.2], [-1.72, -9.1, 35.82], [-3.83, -9.88, 35.78], [2.05, -10.64, 35.71], [-2.74, -0.6, 34.9], [0.09, -9.85, 34.8], [-2.03, -10.62, 34.74], [-3.26, -10.11, 33.48], [2.61, -10.87, 33.42], [1.48, -8.8, 33.35], [0.65, -10.08, 32.55], [-1.48, -10.83, 32.45], [-7.58, -0.28, 32.39], [3.18, -11.09, 31.13], [2.05, -9.01, 31.08], [-0.07, -9.8, 30.97], [-0.94, -11.06, 30.15], [-7.0, -0.48, 30.15], [-1.13, -1.26, 30.08], [2.64, -9.28, 28.76], [0.5, -10.03, 28.8], [-0.52, -8.03, 28.4], [-1.45, -9.29, 27.76], [-0.52, -1.53, 27.98], [2.36, -10.79, 27.85]], "largest_force_eV_per_A": 0.041}, "notes_on_the_results": {"warnings": ["BaTiO₃'s bare levels, and so the dipole, are those of its partly filled plane, and may be far from a real surface's. So may the line-up, where the crystals hardly bond.", "The Fermi level has reached r²SCAN's own conduction band, whose carriers hold it back, so the barriers are less sure. The edges are read just behind the relaxed atoms."]}, "run_times": ["structure search with the learned potential PET-MAD and D3 (260 atoms): 715 s on 16 vCPUs (AMD EPYC).", "r²SCAN+rVV10 potentials and edges of a bulk crystal in our DFT code (5 atoms): 8 s on 16 vCPUs (Intel Xeon).", "HSE06 band edges of a bulk crystal in our DFT code (5 atoms): 6 s on 16 vCPUs (AMD EPYC).", "r²SCAN+rVV10 relaxation of a slab in our DFT code, 3 runs (120 to 260 atoms): 78 to 649 s each on 16 vCPUs (AMD EPYC, Intel Xeon).", "r²SCAN+rVV10 single point of a slab in our DFT code (260 atoms): 296 s on 60 vCPUs (Intel Xeon).", "r²SCAN+rVV10 single point of a slab in our DFT code, 2 runs (120 to 140 atoms): 134 to 330 s each on 16 vCPUs (Intel Xeon)."]}